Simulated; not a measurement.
{"property": "local vibrational modes of a defect", "host": "hafnon, HfSiO₄", "formula": "HfSiO4", "defect": "Y on a site of Hf paired with an interstitial H", "symbol": "Y_Hf–H_i", "charge": "0", "space_group_of_the_host": "I4_1/amd", "series": ["Local modes of an interstitial H paired with another defect, in hafnon, HfSiO₄", "Local modes of Y_Hf–H_i in hafnon, HfSiO₄, by charge", "Local modes of Y_Hf–H_i(0) across hosts"], "method": "Every value is calculated by DFT, and not measured, in the plane-wave PAW program VASP 6.6.1, and is in the meta-GGA r²SCAN unless it's under another method's name. The cell has 96 sites, on the lattice of r²SCAN in our DFT code, with one mean-value k-point, a cutoff of 500 eV and the PAW files H_GW, Hf_sv_GW, O_GW_new, Si and Y_sv. Each run began with a rough one in PBEsol. The form and spin that it starts from were the lowest at this charge in HSE06, in a search of many sites, shapes and spins in our DFT code, on an earlier build, in which this charge is stable for some Fermi levels. That leaves out states whose carrier spreads into the host's bands. Such a search misses a lower form in about 4% of cases. r²SCAN relaxed that start, and moved the light atom (H#1) by ±0.02 Å along three axes. The other force constants began as the perfect supercell's in r²SCAN, with guessed springs for new bonds. Those that a local mode needs were then calculated, by further moves along it, until at least 95% of it lay along calculated moves. That analysis is by our own code. To compare methods, the screened hybrid HSE06 and the GGAs PBEsol and RPBE were each set to relax the defect in that cell, and to move it there along the highest of those modes, up to three (only the highest of a degenerate set), allowing for a small change in their shape. All keep that one lattice. Each method's own would change its values. A stretch's anharmonic levels solve Schrödinger's equation on r²SCAN's curve along that mode alone. That leaves out its coupling to bends, rotation and the neighbours' own motion, which matters most for H between two atoms or in a strong hydrogen bond. There is no dispersion term, spin–orbit coupling, temperature or zero-point expansion of the lattice.", "lab_check": "For modes of H, r²SCAN passed a check against 43 measured lines, mostly stretches, in Si, Ge, III–V and II–VI compounds and oxides. Taking the anharmonic fundamental where one is given, it was 3.3% off on average and 12% at worst, and its changes between defects in one host were 15% off, with the right sign in all 61 that were over 3%. Ten of those stretches have only a harmonic value, which was 5% too high on average. With the same anharmonic shifts, HSE06 was about 4% off (mostly too high), PBEsol 6% (mostly too low) and RPBE 3%. Over both H and heavier atoms, 45 isotope shifts were 4.6% off. Most of the measured lines were read in abstracts, reviews and tables, and no mode in a gap of the host's bands was among them.", "known_error": "In 95 defects in oxides, nitrides and other crystals with wide gaps, a cell of about twice this size changed local modes by 0.5% on average and 2.6% at most, but for one that relaxed otherwise. A 2×2×2 k-mesh changed those of about 120 defects by 0.2% on average and 3% at most. Harder PAW files at 950 eV changed 115 defects' modes by 0.5% on average and 7% at most. Moving every atom changed three defects' by at most 0.2%. A mode near a band's edge can count as local in one cell and not in another, and one can be missed if it's weakly localised, above all in a gap, or if it lies mostly on a displaced neighbour. Under 1,000 cm⁻¹ HSE06's values, which come from its forces, are now and then rough. ", "definitions": "A local mode here lies outside the perfect crystal's phonon bands (over 1% above their top, or in a gap and 2.5% clear of them), and has at least 30% of its kinetic energy on the light atoms and their neighbours. The defect's other atoms may have modes of their own, which are given apart, and only where they were calculated and lie over 2% above the bands. The point group is that of the atoms within about 3 Å of the defect, to 0.05 Å. Modes that it makes degenerate are given as one, at their mean, since the cell's shape and its k-points can split them, and can lower the point group too. Wavenumbers are harmonic unless they're called anharmonic, and are for each element's commonest isotope. Whether a mode shows in infrared absorption or Raman scattering isn't calculated. A light atom's force constants and own wavenumbers are with every other atom held, along its three principal axes, and aren't lines of a spectrum. Its quartiles are those of the wavenumbers among which its kinetic energy along that axis is shared once all atoms move. Inside the host's bands these are rough, since they rest mostly on the perfect crystal's force constants, and are no sharp lines. A small v is a vacancy.", "structure_in_r²SCAN": {"shape": "One H lies between the sites, with 1 O at 0.99 Å. One Y lies on an 8-fold site of Hf, with 8 O at 2.15 to 2.40 Å and 1 H at 2.53 Å. Those two atoms are 2.53 Å apart.", "point_group": "C1", "atoms_Å": {"H#1": "0.000 0.000 0.000", "O#2": "-0.186 -0.969 -0.095", "Y#3": "2.057 -1.337 -0.635", "O#4": "-0.144 1.858 0.430", "Si#5": "-1.483 -1.272 0.936"}, "largest_force_left_eV/Å": 0.004}, "electrons_in_r²SCAN": {"net_spin_μB": 0, "least_gap_within_one_spin_at_the_k_point_eV": 5.93, "energies_of_other_net_spins_above_it_unrelaxed_eV": {"2 μB": 5.95}}, "top_of_the_host's_phonon_bands_in_r²SCAN": "1117 cm⁻¹, from the force constants of a perfect cell of 180 sites. Those lack the long-range field of the longest longitudinal optical waves, which may lie higher, or in a gap. Without that field a gap among the optical bands can also close, and a mode in it then isn't listed.", "local_modes": [{"r²SCAN_wavenumber_cm⁻¹": 3271, "degeneracy": 1, "lies": "193% above the host's phonon bands", "motion": "It mainly stretches O#2–H#1.", "shares_of_its_kinetic_energy": {"H#1": 0.94, "O#2": 0.06}, "moves_for_a_longest_of_1": {"H#1": "0.21 0.97 0.07", "O#2": "-0.01 -0.06 0.00"}, "changes_of_bonds_with_those_moves": {"H#1–O#2": 1.06, "H#1–Y#3": 0.36}, "direction_of_H#1's_move": "86° from the c axis", "isotopes_in_r²SCAN": [{"change": "D in place of H at H#1", "wavenumber_cm⁻¹": 2382, "shift_cm⁻¹": -889.3, "ratio_of_H's_to_D's": 1.373}, {"change": "¹⁸O in place of ¹⁶O at O#2", "wavenumber_cm⁻¹": 3261, "shift_cm⁻¹": -10.6}], "anharmonic_in_r²SCAN": {"fundamental_cm⁻¹": "not given, as the stretch pulls on the neighbours too hard for one coordinate to describe it, which makes its harmonic value rough too", "change_in_O#2–H#1_in_Å_and_energy_in_eV": ["-0.265 2.849", "-0.133 0.471", "0.000 0.000", "0.133 0.233", "0.265 0.661", "0.398 1.053", "0.530 1.324", "0.663 1.455"]}, "by_method_cm⁻¹": {"r²SCAN": 3271, "HSE06": 3352, "PBEsol": 2938, "RPBE": 3108}, "methods'_range_as_%_of_their_mean": 13.1}, {"r²SCAN_wavenumber_cm⁻¹": 1190, "degeneracy": 1, "lies": "7% above the host's phonon bands", "motion": "H#1 moves across its bond to O#2: a bend, or wag.", "shares_of_its_kinetic_energy": {"H#1": 0.85, "O#2": 0.05, "Si#5": 0.03}, "moves_for_a_longest_of_1": {"H#1": "-0.86 0.13 0.50", "O#2": "0.04 -0.03 -0.04"}, "changes_of_bonds_with_those_moves": {"H#1–Y#3": 0.89}, "direction_of_H#1's_move": "60° from the c axis", "isotopes_in_r²SCAN": [{"change": "D in place of H at H#1", "no_value": "It then mixes with other modes, or no longer counts as local."}], "by_method_cm⁻¹": {"r²SCAN": 1190, "HSE06": 1187, "PBEsol": 1157, "RPBE": 1173}, "methods'_range_as_%_of_their_mean": 2.8}, {"r²SCAN_wavenumber_cm⁻¹": 834, "degeneracy": 1, "lies": "in the gap between the host's phonon bands, from 681 to 877 cm⁻¹", "shares_of_its_kinetic_energy": {"O#2": 0.45, "H#1": 0.22, "Si#5": 0.18}, "moves_for_a_longest_of_1": {"H#1": "-0.71 0.12 -0.70", "O#2": "-0.27 -0.06 0.23", "Si#5": "0.15 0.00 -0.07"}, "changes_of_bonds_with_those_moves": {"H#1–Y#3": 0.47}, "direction_of_H#1's_move": "46° from the c axis", "isotopes_in_r²SCAN": [{"change": "D in place of H at H#1", "no_value": "It then mixes with other modes, or no longer counts as local."}, {"change": "¹⁸O in place of ¹⁶O at O#2", "wavenumber_cm⁻¹": 817, "shift_cm⁻¹": -17.5}], "by_method_cm⁻¹": {"r²SCAN": 834, "HSE06": 830, "PBEsol": 835, "RPBE": 839}, "methods'_range_as_%_of_their_mean": 1.1}, {"r²SCAN_wavenumber_cm⁻¹": 798, "degeneracy": 1, "lies": "in the gap between the host's phonon bands, from 681 to 877 cm⁻¹", "motion": "H#1 moves across its bond to O#2: a bend, or wag.", "shares_of_its_kinetic_energy": {"H#1": 0.57, "O#2": 0.21, "Si#5": 0.1}, "moves_for_a_longest_of_1": {"H#1": "-0.42 0.22 -0.88", "O#2": "0.15 0.04 0.00", "Si#5": "-0.07 -0.01 0.03"}, "changes_of_bonds_with_those_moves": {"H#1–Y#3": 0.23}, "direction_of_H#1's_move": "28° from the c axis", "isotopes_in_r²SCAN": [{"change": "D in place of H at H#1", "no_value": "It then mixes with other modes, or no longer counts as local."}, {"change": "¹⁸O in place of ¹⁶O at O#2", "wavenumber_cm⁻¹": 784, "shift_cm⁻¹": -14.0}]}], "light_atoms_in_r²SCAN": [{"atom": "H#1", "neighbours_Å": {"O#2": 0.991, "Y#3": 2.534}, "angle_between_them_°": 67, "nearest_N_O_or_F_that_it_faces": "O#4, at 1.91 Å from it and 2.88 Å from O#2, with an angle of 163° at the H", "principal_axes": [{"axis": "-0.22 -0.97 -0.07", "force_constant_eV/Å²": 37.4, "own_wavenumber_cm⁻¹": 3175, "quartiles_cm⁻¹": [3270, 3270, 3270]}, {"axis": "-0.87 0.16 0.47", "force_constant_eV/Å²": 4.84, "own_wavenumber_cm⁻¹": 1143, "quartiles_cm⁻¹": [1190, 1190, 1190]}, {"axis": "0.45 -0.16 0.88", "force_constant_eV/Å²": 2.27, "own_wavenumber_cm⁻¹": 782, "quartiles_cm⁻¹": [800, 800, 830]}], "harmonic_zero_point_energy_saved_by_D_meV": 90}], "bonds_by_method_Å": {"H#1–O#2": {"r²SCAN": 0.991, "HSE06": 0.987, "PBEsol": 1.017, "RPBE": 1.002}, "H#1···O#4": {"r²SCAN": 1.913, "HSE06": 1.915, "PBEsol": 1.794, "RPBE": 1.83}}, "host_crystal": {"primitive_cell_Å": ["3.2906 3.2906 2.9854", "-3.2906 -3.2906 2.9854", "3.2906 -3.2906 -2.9854"], "supercell_matrices": {"96 sites": [[-2, 0, 0], [0, 0, -2], [-2, -2, -2]]}}, "run_times": ["r²SCAN relaxation, force constants and local modes, in VASP, in the small cell (97 atoms): 4,297 s on 16 vCPUs (AMD EPYC).", "HSE06 relaxation and displacements, in VASP, in the small cell (97 atoms): 2,620 s on 32 vCPUs (AMD EPYC).", "PBEsol relaxation and displacements, in VASP, in the small cell (97 atoms): 716 s on 16 vCPUs (AMD EPYC).", "RPBE relaxation and displacements, in VASP, in the small cell (97 atoms): 659 s on 16 vCPUs (AMD EPYC).", "r²SCAN single point at another spin, in VASP, in the small cell, begun again by direct minimisation as density mixing had failed (97 atoms): 2,136 s on 16 vCPUs (Intel Xeon)."]}